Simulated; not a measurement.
{"formula": "CsLiHgS2", "space_group": "Cmme", "property": "effective masses", "method": {"name": "r²SCAN+rVV10 without spin–orbit coupling or phonons, as the bare bands' conductivity masses, averaged over each edge's carriers at 300 K", "program": "The DFT code and BoltzTraP2 26.3.1", "known_error": "In our tests against HSE06 with spin–orbit coupling, r²SCAN's mean masses were 8% off for the electrons of 12 semiconductors and 13% off for the holes of nine, which were mostly too light."}, "notes": ["A carrier's mass is the harmonic mean over directions.", "The distance to the next band is the least at one k-point, among the states within 0.1 eV of the edge.", "Spin–orbit coupling on its heavy atoms can change the masses markedly.", "Coordinates of k are in the reciprocal axes of the conventional cell.", "The remaining notes are on the crystal's structure and ground state.", "The gap in r²SCAN+rVV10 is typically 20 to 30% too narrow, by our tests.", "With spin–orbit coupling a gap in r²SCAN+rVV10 is usually too narrow, so it needn't be nearer the real one than the gap without."], "caution": "The crystal's structure or ground state is in some doubt; see the notes after the results.", "values": {"electron_mass_mₑ": 0.54, "electron_masses_by_direction_mₑ": {"along b": 0.47, "along a": 0.56, "along c": 0.61}, "electron_density_of_states_mass_mₑ": 0.54, "effective_density_of_conduction_states_at_300_K_per_cm3": 9.9e+18, "conduction_bottom_at": "zone-boundary point k = (0, 1, 0)", "distance_to_the_next_conduction_band_eV": 0.08, "hole_mass_mₑ": 1.9, "hole_masses_by_direction_mₑ": {"along c": 1.6, "along b": 1.8, "along a": 2.7}, "hole_density_of_states_mass_mₑ": 2.6, "effective_density_of_valence_states_at_300_K_per_cm3": 1.1e+20, "valence_top_at": "zone-boundary point k = (0, 0, 0.5)", "distance_to_the_next_valence_band_eV": 0.0}, "structure": {"cell": {"a": 6.146, "b": 14.265, "c": 6.137}, "sites": [["Cs", "4g", 0, 0.25, 0.26], ["Li", "4a", 0.25, 0, 0], ["Hg", "4d", 0, 0, 0.5], ["S", "8m", 0, 0.1057, 0.7886]], "relaxed_in": "r²SCAN+rVV10", "starting_structure": "a guess, made by putting other elements into another crystal's structure, and relaxing or resizing it with learned potentials"}, "ground_state": {"method": "r²SCAN+rVV10", "program": "dft", "energy_above_hull_meV_per_atom": 0, "magnetic_order": "none"}, "notes_on_the_results": {"notes": ["The remaining notes are on the crystal's structure and ground state.", "Learned potentials relaxed some other structures of this formula and put them higher, and DFT didn't calculate them, so one may still be lower."]}, "run_times": {"this_property": ["r²SCAN+rVV10 single point with band energies (10 atoms, 36 k-points, bands at 42 k-points): 14 s on 4 vCPUs (Intel Xeon).", "r²SCAN+rVV10 single point with band energies, 5 runs (10 atoms, 36 k-points): from 5 s (bands at 67 k-points) to 14 s (bands at 320 k-points) on 16 vCPUs, summing to 53 s.", "BoltzTraP2, band interpolation and Boltzmann transport (10 atoms, 7 bands, 555 irreducible k-points): 20 s on 4 vCPUs (AMD EPYC).", "Together these used 16 vCPU-minutes."]}}